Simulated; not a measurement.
{"material": "I4₁/a NbO₂(100) on Pnma GeS(100)", "family": "junctions of semiconductors and insulators", "design": {"substrate": "GeS", "film": "NbO2", "fit": 1}, "method": "One abrupt interface between two stoichiometric slabs in vacuum, at 0 K, with the film strained to the substrate. Indices are on the axes of each space group's standard setting. Each crystal was relaxed beforehand in r²SCAN+rVV10 in VASP. The learned potential PET-MAD ranked its faces and endings, and with D3 chose the arrangement, and but for magnetic metals and some other magnets set the film's thinning and inner displacements and each slab's far face, which DFT holds as they are. r²SCAN+rVV10 in our DFT code (PAW, 480 eV, dipole correction) relaxed up to 6 Å on each side of the interface, and the same atoms of each slab alone, for up to three pairs of endings. The values are those of the pair with the highest work of separation less the cost of its two cuts, which is the potential's less what the bare slabs gain in DFT. Band edges are those of the unstrained bulk crystals in HSE06, plus any spin–orbit shift from r²SCAN in VASP, lined up by the atoms' potentials in each slab's middle, and followed to the interface along any field there.", "check_against_measurements": {"summary": "The valence offsets were compared with published measurements on 103 pairs, whatever face was measured, and the conduction offsets on 40, many of them derived from measured gaps. They were 0.91 and 0.93 eV off (root mean square). Half of the valence offsets were within 0.38 eV, but 19 missed by over 1 eV, and the worst by 3.9 eV. Sorted afterwards, those with a face that is said to be made neutral by a partly filled plane, or with a warning of a field, did no better than predicting no change, and those with a gap of over 6 eV were about 1.2 eV off. The work and the dipole are unchecked. About a fifth of the library was added after this comparison: most of its magnets, ordered alloys and semimetals, every crystal of over 24 atoms, and those with Pr, Nd or a noble gas.", "properties": {"valence offset": {"bar": "missed, with a mean error in a change of 0.92 eV, against a bar of 0.35 and 1.76 for predicting no change", "least_change_taken_as_resolved": "0.95 eV"}, "conduction offset": {"bar": "missed, with a mean error in a change of 0.70 eV, against a bar of 0.35 and 1.42 for predicting no change", "least_change_taken_as_resolved": "0.95 eV"}}}, "known_limit": "Our DFT code often warns that a k-mesh, which is shifted off Γ, lacks the crystal's symmetry. For 107 bulk crystals with that warning, the HSE06 gaps were within 0.1 eV of VASP's. Its effect on the slabs is untested.", "warnings": ["Only those faces of NbO₂ that have small cells were tried, so it may have one of lower energy.", "Nothing tests how far the two crystals would react in time, or whether this interface could be grown. Other faces, endings or oxygen contents can give very different values."], "caution": "Some of these results are doubtful; see the notes after them.", "substrate": {"formula": "GeS", "space_group": "Pnma", "lattice_lengths_A": [10.519, 3.602, 4.409], "face": "(100)", "cells_in_the_ending": 1, "outer_planes_before_relaxing": "GeS, GeS at 2.5 Å", "on_the_relaxed_bare_face": "each element's outermost atom lies at a depth of 0.0 Å for Ge and 0.3 Å for S", "hse06_gap_eV": 1.69, "r2scan_rvv10_gap_without_spin_orbit_coupling_eV": 1.3, "spin_orbit_coupling_included": true, "bare_ionisation_energy_eV": 5.16, "bare_electron_affinity_eV": 3.47}, "film": {"formula": "NbO2", "space_group": "I4_1/a", "lattice_lengths_A": [13.685, 13.685, 5.986], "face": "(100)", "cells_in_the_ending": 1, "outer_planes_before_relaxing": "O₄, Nb₈O₈ at 1.5 Å, O₄ at 3.0 Å", "on_the_relaxed_bare_face": "each element's outermost atom lies at a depth of 0.0 Å for O and 1.2 Å for Nb", "note": "The lattice lengths are the unstrained crystal's, and the bare levels the strained film's.", "hse06_gap_eV": 1.52, "r2scan_rvv10_gap_without_spin_orbit_coupling_eV": 0.72, "spin_orbit_coupling_included": true, "bare_ionisation_energy_eV": 4.84, "bare_electron_affinity_eV": 3.33}, "fit": "1 cell of NbO₂(100) on 5 of GeS(100), with [001] along [011], in 79.4 Å² and 292 atoms; the film is strained by +1.9% and −4.9% in the plane and +1.8% along its normal", "values": {"valence_offset_eV": 0.23, "conduction_offset_eV": 0.06, "work_of_separation_J_per_m2": 0.35, "shortest_distance_across_A": 2.5, "interface_dipole_eV": -0.08, "alignment": "between types I and II, as the two conduction edges are nearly level"}, "standard_errors": {"work_of_separation_J_per_m2": 0.02, "valence_offset_eV": 0.06, "conduction_offset_eV": 0.06, "interface_dipole_eV": 0.05, "shortest_distance_across_A": 0.06}, "definitions": {"valence_offset_eV": "The film's valence edge less the substrate's.", "conduction_offset_eV": "The film's conduction edge less the substrate's.", "work_of_separation_J_per_m2": "The energy to part the interface into two relaxed slabs, with the film still strained.", "shortest_distance_across_A": "The shortest distance between an atom of the substrate and one of the film.", "interface_dipole_eV": "How far joining raises the film's levels against the substrate's, from where a common vacuum level puts them.", "standard_errors": "Rough allowances for tied endings, a field in a slab, charge in r²SCAN's bands or a semimetal's gap on the k-mesh. They aren't statistical, and leave out the method's own error."}, "search": ["the learned potential PET-MAD, with D3's dispersion, relaxed 64 placings of 2 pairs of endings, and has a work of separation of 0.37 J/m² for this one", "GeS ends, before relaxing and in one cell of its face, in GeS, GeS at 2.5 Å", "NbO₂ ends, before relaxing and in one cell of its face, in O₄, Nb₈O₈ at 1.5 Å, O₄ at 3.0 Å"], "other_endings": ["in the same DFT with NbO₂ ending in another arrangement of the same planes, which ranks 0.05 J/m² behind: valence offset +0.12 eV, conduction offset −0.05 eV, dipole −0.17 eV and work of separation 0.31 J/m², with a bare ionisation energy of 4.87 eV for NbO₂ and O–Ge nearest across (its joined cell's furthest atom, of O, moved 0.42 Å; less sure, for next to no gap in the joined cell and states deep in a bare slab's gap)", "another pair of endings ties with the first, in this ranking or in the potential's alone, so its values could have come first"], "bonding": "shortest distance across 2.50 Å (O–Ge, the film's atom first); contacts within 1.17 times their covalent radii and 0.7 Å of both atoms' shortest: none", "structure": {"cell_A": [[3.602, 4.409, 0.0], [-10.806, 8.819, 0.0], [0.0, 0.0, 67.2]], "symbols": "Ge S S Ge Ge S S Ge Ge S S Ge Ge S S Ge Ge S S Ge Ge S S Ge Ge S S Ge Ge S S Ge Ge S S Ge Ge S S Ge Ge S S Ge Ge S S Ge Ge S S Ge Ge S S Ge Ge S S Ge Ge S S Ge Ge S S Ge Ge S S Ge Ge S S Ge Ge S S Ge Ge S S Ge Ge S S Ge Ge S S Ge Ge S S Ge Ge S S Ge O O O O Nb Nb O O O O Nb Nb O O Nb Nb O O Nb Nb O O O O O O O O Nb Nb O O Nb Nb O O Nb Nb O O O O Nb Nb O O O O O O O O Nb Nb O O O O Nb Nb O O Nb Nb O O Nb Nb O O O O O O O O Nb Nb Nb Nb O O O O Nb Nb O O O O Nb Nb O O O O O O O O Nb Nb O O O O Nb Nb O O Nb Nb O O Nb Nb O O O O O O O O Nb Nb O O Nb Nb O O Nb Nb O O O O Nb Nb O O O O O O O O Nb Nb O O O O Nb Nb O O Nb Nb O O Nb Nb O O O O O O O O Nb Nb O O Nb Nb O O Nb Nb O O O O Nb Nb O O O O", "substrate_atoms": 100, "positions_from_the_learned_potential_A": [[-8.11, 7.06, 6.93], [-9.9, 8.66, 7.24], [-4.5, 10.87, 9.27], [-6.3, 9.28, 9.57], [-8.1, 8.24, 12.29], [-6.3, 11.05, 12.59], [-4.5, 8.85, 14.66], [-6.3, 10.44, 14.95], [-8.1, 7.19, 17.55], [-9.91, 8.79, 17.85], [-4.5, 10.99, 19.92], [-6.3, 9.4, 20.21], [-8.1, 8.24, 22.81], [-6.3, 11.05, 23.1], [-4.5, 8.85, 25.17], [-6.3, 10.44, 25.47], [-8.08, 7.09, 28.17], [-9.85, 8.71, 28.55], [-4.48, 10.87, 30.51], [-6.28, 9.26, 30.79], [-0.9, 7.06, 6.93], [-2.7, 8.66, 7.24], [-0.9, 6.47, 9.27], [-2.7, 4.87, 9.57], [-4.5, 3.83, 12.29], [-2.7, 6.64, 12.59], [-0.9, 4.44, 14.66], [-2.7, 6.03, 14.95], [-0.9, 7.19, 17.55], [-2.7, 8.79, 17.85], [-0.9, 6.58, 19.92], [-2.7, 4.99, 20.21], [-4.5, 3.83, 22.81], [-2.7, 6.64, 23.1], [-0.9, 4.44, 25.17], [-2.7, 6.03, 25.47], [-0.92, 7.02, 28.49], [-2.62, 8.72, 28.46], [-0.98, 6.37, 30.94], [-2.86, 5.0, 31.15], [-4.5, 7.06, 6.93], [-6.3, 8.66, 7.24], [-4.5, 6.47, 9.27], [-2.7, 9.28, 9.57], [-4.5, 8.24, 12.29], [-6.3, 6.64, 12.59], [-4.5, 4.44, 14.66], [-6.3, 6.03, 14.95], [-4.5, 7.19, 17.55], [-6.3, 8.79, 17.85], [-4.5, 6.58, 19.92], [-2.7, 9.4, 20.21], [-4.5, 8.24, 22.81], [-6.3, 6.64, 23.1], [-4.5, 4.44, 25.17], [-6.3, 6.03, 25.47], [-4.43, 7.12, 28.14], [-6.28, 8.7, 28.44], [-4.47, 6.61, 30.5], [-2.66, 9.34, 30.79], [-8.11, 11.46, 6.93], [0.9, 4.25, 7.24], [-8.1, 10.87, 9.27], [-9.9, 9.28, 9.57], [2.7, 3.83, 12.29], [0.9, 2.24, 12.59], [-8.1, 8.85, 14.66], [0.9, 1.63, 14.95], [-8.1, 11.6, 17.55], [0.9, 4.38, 17.85], [-8.1, 10.99, 19.92], [-9.91, 9.4, 20.21], [2.7, 3.83, 22.81], [0.9, 2.24, 23.1], [-8.1, 8.85, 25.17], [0.9, 1.63, 25.47], [-8.09, 11.49, 28.21], [0.82, 4.19, 28.31], [-8.09, 10.98, 30.61], [-9.84, 9.29, 30.89], [-0.9, 2.65, 6.93], [-2.7, 4.25, 7.24], [-0.9, 2.06, 9.27], [0.9, 4.87, 9.57], [-0.9, 3.83, 12.29], [-2.7, 2.24, 12.59], [2.7, 4.44, 14.66], [0.9, 6.03, 14.95], [-0.9, 2.78, 17.55], [-2.7, 4.38, 17.85], [-0.9, 2.17, 19.92], [0.9, 4.99, 20.21], [-0.9, 3.83, 22.81], [-2.7, 2.24, 23.1], [2.7, 4.44, 25.17], [0.9, 6.03, 25.47], [-0.98, 2.57, 28.19], [-2.74, 4.17, 28.86], [-0.92, 1.87, 30.48], [0.88, 4.56, 30.72], [-6.87, 11.33, 60.27], [-1.51, 6.87, 60.27], [-8.71, 9.09, 60.26], [-3.28, 4.71, 60.26], [-5.9, 7.01, 58.72], [-0.68, 2.37, 58.73], [-2.64, 2.28, 59.17], [-6.2, 8.95, 59.17], [-3.93, 7.09, 59.11], [-0.36, 0.43, 59.11], [-7.93, 10.34, 59.1], [-4.35, 3.7, 59.09], [-5.87, 4.96, 59.16], [1.35, 2.76, 59.16], [-9.45, 7.88, 58.96], [-2.25, 5.68, 58.96], [-0.72, 4.45, 59.1], [-7.93, 6.64, 59.1], [1.29, 4.78, 58.58], [-4.26, 9.01, 58.58], [-8.67, 9.13, 57.57], [-3.31, 4.67, 57.57], [-6.91, 11.3, 57.58], [-1.48, 6.92, 57.58], [-6.05, 6.87, 56.89], [-0.57, 2.54, 56.89], [-4.21, 9.11, 56.75], [1.2, 4.7, 56.76], [-3.41, 4.59, 55.42], [-8.62, 9.24, 55.42], [-1.32, 4.93, 55.47], [-8.53, 7.13, 55.47], [-6.92, 5.97, 55.27], [0.12, 3.58, 55.27], [-10.7, 8.91, 55.46], [-3.5, 6.7, 55.47], [-5.14, 7.84, 55.28], [-1.35, 1.46, 55.28], [1.81, 2.44, 55.41], [-5.46, 4.56, 55.42], [-3.02, 2.57, 55.42], [-6.56, 9.26, 55.42], [-6.98, 11.25, 55.26], [-1.45, 6.99, 55.25], [-4.21, 9.11, 53.91], [1.18, 4.7, 53.91], [-6.02, 6.87, 53.76], [-0.6, 2.53, 53.76], [-3.26, 4.73, 53.44], [-8.69, 9.07, 53.43], [-1.48, 6.9, 53.28], [-6.88, 11.31, 53.29], [1.32, 4.79, 51.96], [-4.25, 9.0, 51.96], [-6.27, 9.02, 51.86], [-2.71, 2.35, 51.86], [-0.27, 0.38, 51.85], [-3.84, 7.03, 51.85], [-4.17, 3.76, 51.87], [-7.95, 10.17, 51.86], [1.44, 2.69, 51.85], [-5.76, 4.89, 51.84], [-2.36, 5.62, 51.86], [-9.4, 8.0, 51.87], [-7.97, 6.69, 51.85], [-0.77, 4.49, 51.85], [-5.88, 7.0, 51.74], [-0.66, 2.38, 51.73], [-1.47, 6.89, 50.44], [-6.88, 11.32, 50.43], [-3.25, 4.71, 50.29], [-8.7, 9.07, 50.3], [1.17, 4.68, 49.94], [-4.19, 9.14, 49.93], [-0.62, 2.51, 49.79], [-6.02, 6.9, 49.8], [-7.03, 11.22, 48.5], [-1.44, 7.02, 48.5], [0.26, 3.79, 48.36], [-7.11, 5.81, 48.37], [-8.53, 7.12, 48.38], [-1.32, 4.91, 48.37], [-3.53, 6.71, 48.38], [0.07, 0.11, 48.39], [2.07, 5.65, 48.36], [-4.95, 8.06, 48.36], [-5.43, 4.62, 48.37], [1.74, 2.37, 48.38], [-6.62, 9.2, 48.37], [-2.98, 2.64, 48.37], [-3.42, 4.61, 48.27], [-8.66, 9.22, 48.27], [-0.6, 2.5, 46.95], [-6.02, 6.9, 46.94], [1.18, 4.66, 46.79], [-4.2, 9.15, 46.8], [-6.86, 11.34, 46.48], [-1.49, 6.87, 46.47], [-8.69, 9.1, 46.32], [-3.28, 4.7, 46.32], [-5.89, 6.99, 44.99], [-0.64, 2.39, 45.0], [-2.67, 2.41, 44.89], [-6.31, 8.97, 44.89], [-3.87, 6.99, 44.89], [-0.24, 0.42, 44.88], [-7.77, 10.37, 44.9], [-4.35, 3.55, 44.9], [-5.77, 4.89, 44.88], [1.44, 2.68, 44.87], [-9.56, 7.82, 44.9], [-2.19, 5.8, 44.9], [-0.77, 4.49, 44.88], [-7.98, 6.7, 44.89], [1.33, 4.8, 44.77], [-4.26, 9.0, 44.77], [-8.67, 9.09, 43.47], [-3.28, 4.7, 43.47], [-6.85, 11.33, 43.33], [-1.5, 6.87, 43.33], [-6.04, 6.88, 42.97], [-0.59, 2.52, 42.97], [-4.22, 9.12, 42.83], [1.19, 4.7, 42.83], [-3.43, 4.61, 41.53], [-8.65, 9.22, 41.53], [-1.32, 4.91, 41.42], [-8.52, 7.11, 41.41], [-6.95, 5.99, 41.4], [0.09, 3.61, 41.4], [0.07, 0.1, 41.41], [-3.53, 6.72, 41.43], [-5.14, 7.86, 41.4], [-1.35, 1.45, 41.4], [1.78, 2.41, 41.41], [-5.46, 4.57, 41.41], [-3.02, 2.59, 41.41], [-6.59, 9.25, 41.4], [-7.02, 11.23, 41.31], [-1.46, 7.01, 41.31], [-4.21, 9.11, 39.98], [1.18, 4.7, 39.98], [-6.02, 6.87, 39.83], [-0.6, 2.53, 39.83], [-3.26, 4.73, 39.51], [-8.69, 9.07, 39.51], [-1.48, 6.9, 39.36], [-6.88, 11.31, 39.36], [1.29, 4.77, 38.01], [-4.25, 9.03, 38.01], [-6.28, 9.04, 37.89], [-2.73, 2.34, 37.85], [-0.29, 0.35, 37.89], [-3.84, 7.05, 37.85], [-4.16, 3.77, 37.95], [-7.96, 10.15, 37.99], [1.42, 2.68, 37.88], [-5.79, 4.91, 37.81], [-2.39, 5.64, 37.95], [-9.43, 8.03, 37.99], [-7.98, 6.69, 37.82], [-0.78, 4.48, 37.82], [-5.89, 7.02, 37.86], [-0.68, 2.36, 37.87], [-1.48, 6.93, 36.46], [-6.88, 11.29, 36.51], [-3.27, 4.73, 36.32], [-8.7, 9.06, 36.36], [1.27, 4.64, 35.84], [-4.27, 9.09, 35.78], [-0.51, 2.48, 35.82], [-6.03, 6.98, 35.77], [-6.97, 11.22, 34.68], [-1.4, 7.01, 34.62], [-8.6, 7.15, 34.18], [-1.33, 4.95, 34.28], [0.19, 3.74, 34.39], [-7.05, 5.89, 34.42], [-3.43, 6.67, 34.19], [-10.66, 8.82, 34.22], [-1.37, 1.32, 34.38], [-4.97, 7.88, 34.25], [-5.44, 4.58, 34.37], [1.88, 2.35, 34.18], [-6.67, 9.3, 34.1], [-2.98, 2.58, 34.4], [-3.4, 4.57, 34.41], [-8.63, 9.21, 34.5], [-0.54, 2.51, 33.15], [-6.03, 6.86, 33.1], [1.22, 4.72, 33.11], [-4.22, 9.14, 33.08]], "relaxed_positions_A": [[-8.11, 7.06, 6.93], [-9.9, 8.66, 7.24], [-4.5, 10.87, 9.27], [-6.3, 9.28, 9.57], [-8.1, 8.24, 12.29], [-6.3, 11.05, 12.59], [-4.5, 8.85, 14.66], [-6.3, 10.44, 14.95], [-8.1, 7.19, 17.55], [-9.91, 8.79, 17.85], [-4.5, 10.99, 19.92], [-6.3, 9.4, 20.21], [-8.1, 8.24, 22.81], [-6.3, 11.05, 23.1], [-4.5, 8.85, 25.17], [-6.3, 10.44, 25.47], [-8.09, 7.12, 28.11], [-9.88, 8.73, 28.43], [-4.49, 10.94, 30.45], [-6.29, 9.33, 30.7], [-0.9, 7.06, 6.93], [-2.7, 8.66, 7.24], [-0.9, 6.47, 9.27], [-2.7, 4.87, 9.57], [-4.5, 3.83, 12.29], [-2.7, 6.64, 12.59], [-0.9, 4.44, 14.66], [-2.7, 6.03, 14.95], [-0.9, 7.19, 17.55], [-2.7, 8.79, 17.85], [-0.9, 6.58, 19.92], [-2.7, 4.99, 20.21], [-4.5, 3.83, 22.81], [-2.7, 6.64, 23.1], [-0.9, 4.44, 25.17], [-2.7, 6.03, 25.47], [-0.92, 7.09, 28.3], [-2.66, 8.76, 28.39], [-0.94, 6.42, 30.68], [-2.81, 4.99, 30.93], [-4.5, 7.06, 6.93], [-6.3, 8.66, 7.24], [-4.5, 6.47, 9.27], [-2.7, 9.28, 9.57], [-4.5, 8.24, 12.29], [-6.3, 6.64, 12.59], [-4.5, 4.44, 14.66], [-6.3, 6.03, 14.95], [-4.5, 7.19, 17.55], [-6.3, 8.79, 17.85], [-4.5, 6.58, 19.92], [-2.7, 9.4, 20.21], [-4.5, 8.24, 22.81], [-6.3, 6.64, 23.1], [-4.5, 4.44, 25.17], [-6.3, 6.03, 25.47], [-4.45, 7.17, 28.07], [-6.29, 8.73, 28.37], [-4.48, 6.61, 30.44], [-2.66, 9.38, 30.74], [-8.11, 11.46, 6.93], [0.9, 4.25, 7.24], [-8.1, 10.87, 9.27], [-9.9, 9.28, 9.57], [2.7, 3.83, 12.29], [0.9, 2.24, 12.59], [-8.1, 8.85, 14.66], [0.9, 1.63, 14.95], [-8.1, 11.6, 17.55], [0.9, 4.38, 17.85], [-8.1, 10.99, 19.92], [-9.91, 9.4, 20.21], [2.7, 3.83, 22.81], [0.9, 2.24, 23.1], [-8.1, 8.85, 25.17], [0.9, 1.63, 25.47], [-8.1, 11.55, 28.09], [0.84, 4.27, 28.22], [-8.1, 10.98, 30.47], [-9.89, 9.37, 30.76], [-0.9, 2.65, 6.93], [-2.7, 4.25, 7.24], [-0.9, 2.06, 9.27], [0.9, 4.87, 9.57], [-0.9, 3.83, 12.29], [-2.7, 2.24, 12.59], [2.7, 4.44, 14.66], [0.9, 6.03, 14.95], [-0.9, 2.78, 17.55], [-2.7, 4.38, 17.85], [-0.9, 2.17, 19.92], [0.9, 4.99, 20.21], [-0.9, 3.83, 22.81], [-2.7, 2.24, 23.1], [2.7, 4.44, 25.17], [0.9, 6.03, 25.47], [-0.97, 2.67, 28.05], [-2.74, 4.25, 28.62], [-0.95, 1.99, 30.36], [0.9, 4.71, 30.62], [-6.85, 11.37, 60.27], [-1.49, 6.91, 60.27], [-8.69, 9.13, 60.26], [-3.26, 4.75, 60.26], [-5.88, 7.05, 58.72], [-0.66, 2.41, 58.72], [-2.62, 2.32, 59.16], [-6.18, 8.99, 59.16], [-3.91, 7.13, 59.11], [-0.34, 0.47, 59.1], [-7.91, 10.38, 59.09], [-4.32, 3.74, 59.09], [-5.85, 5.0, 59.15], [1.37, 2.8, 59.16], [-9.43, 7.92, 58.95], [-2.23, 5.72, 58.96], [-0.7, 4.49, 59.1], [-7.91, 6.68, 59.1], [1.31, 4.82, 58.57], [-4.24, 9.05, 58.57], [-8.65, 9.17, 57.57], [-3.29, 4.71, 57.57], [-6.89, 11.34, 57.57], [-1.46, 6.96, 57.57], [-6.03, 6.91, 56.88], [-0.55, 2.58, 56.88], [-4.19, 9.15, 56.75], [1.22, 4.74, 56.75], [-3.39, 4.63, 55.42], [-8.6, 9.28, 55.42], [-1.3, 4.97, 55.47], [-8.51, 7.17, 55.46], [-6.9, 6.01, 55.26], [0.14, 3.62, 55.27], [-10.68, 8.95, 55.45], [-3.48, 6.74, 55.46], [-5.12, 7.88, 55.27], [-1.33, 1.5, 55.27], [1.83, 2.48, 55.41], [-5.44, 4.6, 55.42], [-3.0, 2.61, 55.42], [-6.54, 9.3, 55.41], [-6.96, 11.29, 55.25], [-1.43, 7.03, 55.25], [-4.19, 9.15, 53.91], [1.2, 4.74, 53.9], [-6.0, 6.91, 53.75], [-0.58, 2.57, 53.76], [-3.24, 4.77, 53.44], [-8.67, 9.11, 53.43], [-1.46, 6.94, 53.28], [-6.86, 11.35, 53.28], [1.34, 4.83, 51.96], [-4.22, 9.04, 51.96], [-6.25, 9.06, 51.85], [-2.69, 2.39, 51.85], [-0.25, 0.42, 51.85], [-3.82, 7.07, 51.84], [-4.15, 3.8, 51.86], [-7.93, 10.21, 51.86], [1.46, 2.73, 51.84], [-5.74, 4.93, 51.83], [-2.34, 5.66, 51.86], [-9.38, 8.04, 51.86], [-7.95, 6.73, 51.84], [-0.75, 4.53, 51.85], [-5.85, 7.04, 51.73], [-0.64, 2.42, 51.73], [-1.45, 6.93, 50.43], [-6.86, 11.36, 50.43], [-3.23, 4.75, 50.29], [-8.68, 9.11, 50.29], [1.19, 4.72, 49.93], [-4.17, 9.18, 49.93], [-0.6, 2.55, 49.79], [-6.0, 6.94, 49.79], [-7.01, 11.26, 48.49], [-1.42, 7.06, 48.49], [0.28, 3.83, 48.36], [-7.09, 5.85, 48.36], [-8.51, 7.16, 48.38], [-1.3, 4.95, 48.37], [-3.51, 6.75, 48.37], [0.09, 0.15, 48.39], [2.09, 5.69, 48.36], [-4.93, 8.1, 48.36], [-5.41, 4.66, 48.37], [1.76, 2.41, 48.37], [-6.6, 9.24, 48.37], [-2.96, 2.68, 48.36], [-3.4, 4.65, 48.27], [-8.64, 9.26, 48.27], [-0.58, 2.54, 46.94], [-6.0, 6.94, 46.94], [1.2, 4.7, 46.79], [-4.18, 9.19, 46.79], [-6.84, 11.38, 46.47], [-1.47, 6.91, 46.47], [-8.67, 9.14, 46.32], [-3.26, 4.74, 46.32], [-5.86, 7.03, 44.99], [-0.62, 2.43, 44.99], [-2.65, 2.45, 44.89], [-6.29, 9.01, 44.89], [-3.85, 7.03, 44.88], [-0.22, 0.46, 44.88], [-7.75, 10.41, 44.9], [-4.33, 3.59, 44.89], [-5.75, 4.93, 44.88], [1.46, 2.72, 44.87], [-9.54, 7.86, 44.9], [-2.17, 5.84, 44.9], [-0.75, 4.53, 44.88], [-7.96, 6.74, 44.88], [1.35, 4.84, 44.77], [-4.24, 9.04, 44.76], [-8.65, 9.13, 43.47], [-3.26, 4.74, 43.47], [-6.83, 11.37, 43.32], [-1.48, 6.91, 43.33], [-6.02, 6.92, 42.97], [-0.57, 2.56, 42.96], [-4.2, 9.16, 42.82], [1.21, 4.74, 42.83], [-3.41, 4.65, 41.53], [-8.63, 9.26, 41.53], [-1.3, 4.95, 41.42], [-8.5, 7.15, 41.4], [-6.93, 6.03, 41.4], [0.11, 3.65, 41.4], [0.09, 0.14, 41.41], [-3.51, 6.76, 41.42], [-5.12, 7.9, 41.4], [-1.33, 1.49, 41.39], [1.8, 2.45, 41.41], [-5.44, 4.61, 41.41], [-3.0, 2.63, 41.4], [-6.57, 9.29, 41.4], [-7.0, 11.27, 41.3], [-1.43, 7.05, 41.3], [-4.19, 9.15, 39.98], [1.2, 4.74, 39.97], [-6.0, 6.91, 39.82], [-0.58, 2.57, 39.83], [-3.24, 4.77, 39.51], [-8.67, 9.11, 39.5], [-1.46, 6.94, 39.35], [-6.86, 11.35, 39.35], [1.3, 4.82, 38.01], [-4.24, 9.06, 38.02], [-6.27, 9.07, 37.88], [-2.71, 2.4, 37.86], [-0.27, 0.41, 37.87], [-3.84, 7.08, 37.84], [-4.17, 3.81, 37.95], [-7.93, 10.22, 37.99], [1.45, 2.72, 37.89], [-5.78, 4.94, 37.83], [-2.35, 5.69, 37.93], [-9.42, 8.06, 37.98], [-7.98, 6.73, 37.84], [-0.77, 4.54, 37.83], [-5.88, 7.05, 37.84], [-0.66, 2.42, 37.85], [-1.45, 6.98, 36.47], [-6.88, 11.34, 36.51], [-3.27, 4.73, 36.36], [-8.67, 9.14, 36.38], [1.28, 4.69, 35.81], [-4.26, 9.13, 35.77], [-0.49, 2.53, 35.8], [-6.04, 7.02, 35.77], [-6.95, 11.27, 34.67], [-1.39, 7.06, 34.59], [-8.56, 7.21, 34.2], [-1.3, 4.97, 34.28], [0.22, 3.8, 34.38], [-7.04, 5.9, 34.41], [-3.45, 6.72, 34.22], [-10.64, 8.88, 34.23], [-1.35, 1.39, 34.34], [-4.97, 7.9, 34.24], [-5.42, 4.64, 34.37], [1.9, 2.38, 34.19], [-6.66, 9.35, 34.15], [-2.95, 2.62, 34.38], [-3.4, 4.61, 34.42], [-8.62, 9.25, 34.52], [-0.51, 2.56, 33.13], [-6.05, 6.9, 33.09], [1.24, 4.77, 33.1], [-4.22, 9.16, 33.08]], "largest_force_eV_per_A": 0.099}, "notes_on_the_results": {"warnings": ["Alone, the slab of NbO₂ has states deep in its gap, as a face that isn't fully reconstructed does. Its bare levels, the dipole and the work may therefore be far from a real surface's, and so may the line-up where the crystals hardly bond.", "The joined cell has next to no gap in r²SCAN, so the offsets depend on how the states there are filled."]}, "run_times": ["structure search with the learned potential PET-MAD and D3 (292 atoms): 1,309 s on 16 vCPUs (AMD EPYC).", "r²SCAN+rVV10 potentials and edges of a bulk crystal in our DFT code, 2 runs (8 to 48 atoms): 6 to 22 s each on 16 vCPUs (AMD EPYC, Intel Xeon).", "HSE06 band edges of a bulk crystal in our DFT code (8 atoms): 6 s on 16 vCPUs (AMD EPYC).", "HSE06 band edges of a bulk crystal in our DFT code (48 atoms): 22 s on 60 vCPUs (AMD EPYC).", "r²SCAN+rVV10 relaxation of a slab in our DFT code, 2 runs (292 atoms): 2,076 to 2,458 s each on 60 vCPUs (Intel Xeon).", "r²SCAN+rVV10 single point of a slab in our DFT code, 2 runs (292 atoms): 288 to 308 s each on 60 vCPUs (Intel Xeon).", "r²SCAN+rVV10 relaxation of a slab in our DFT code, 3 runs (100 to 192 atoms): 266 to 1,821 s each on 16 vCPUs (AMD EPYC, Intel Xeon).", "r²SCAN+rVV10 single point of a slab in our DFT code, 3 runs (100 to 192 atoms): 92 to 590 s each on 16 vCPUs (AMD EPYC, Intel Xeon)."]}